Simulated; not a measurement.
{"formula": "Ca2RuF8", "space_group": "C2/m", "property": "magnetic ordering temperature, exchange couplings and magnons", "method": {"name": "r²SCAN fit to collinear orders' energies, with a classical Monte Carlo", "program": "The DFT code and UppASD 6.0.2", "known_error": "On insulators in our tests, it came within a quarter of the measured ordering temperature for 8 of 17, and was mostly too high."}, "notes": ["The couplings are from the energies of collinear orders, with the relaxed crystal held. 10 runs were made, in cells of up to 22 atoms. The k-meshes have 30 to 45 points.", "They are fitted to E = −Σ J e·e over pairs of unit vectors, so a positive J favours parallel spins. There are 5 couplings, out to 8.5 Å, which take in those of longer bonds. The fit has no separate term for one bond within that reach. They have as many terms as there are energies, so nothing tests the fit.", "The magnons are from linear spin-wave theory without anisotropy.", "The Curie–Weiss temperature is much rougher than an ordering temperature, and can have the wrong sign where couplings compete.", "A coupling's neighbours are the number of such pairs that an atom of its first site has, on average.", "With the same couplings, quantum spins S would have mean-field and Curie–Weiss temperatures (S + 1)/S times as large as these classical ones.", "The remaining notes are on the crystal's structure and ground state.", "r²SCAN can choose the wrong magnetic order, or give one to a crystal that really has none."], "caution": "The crystal's structure or ground state is in some doubt; see the notes after the results.", "values": {"neel_temperature_K": 2.6, "mean_field_temperature_K": 5.5, "curie_weiss_temperature_K": -7.4, "model_keeps_the_order": true, "magnon_bandwidth_meV": 1.7, "fastest_magnon_speed_km_per_s": 0.99, "slowest_magnon_speed_km_per_s": 0.31, "mean_spins_with_what_they_induce_μB": {"Ru": 2.0}, "chief_couplings": [{"pair": "Ru–Ru", "distance_Å": 4.52, "neighbours": 2, "spins": "opposed", "J_meV": -0.59}, {"pair": "Ru–Ru", "distance_Å": 6.02, "neighbours": 4, "spins": "opposed", "J_meV": -0.12}, {"pair": "Ru–Ru", "distance_Å": 6.49, "neighbours": 4, "spins": "parallel", "J_meV": -0.06}, {"pair": "Ru–Ru", "distance_Å": 7.25, "neighbours": 2, "spins": "parallel", "J_meV": 0.0}, {"pair": "Ru–Ru", "distance_Å": 8.55, "neighbours": 4, "spins": "opposed", "J_meV": 0.0}]}, "structure": {"cell": {"a": 9.609, "b": 7.253, "c": 4.519, "beta": 109.64}, "sites": [["Ca", "4i", 0.3435, 0, 0.6399], ["Ru", "2a", 0, 0, 0], ["F", "4i", 0.1213, 0, 0.7551], ["F", "4i", 0.4095, 0, 0.1909], ["F", "8j", 0.1356, 0.182, 0.2662]], "relaxed_in": "r²SCAN", "starting_structure": "a guess, made by putting other elements into another crystal's structure, and relaxing or resizing it with learned potentials"}, "ground_state": {"method": "r²SCAN", "program": "dft", "energy_above_hull_meV_per_atom": 0, "magnetic_order": "antiferromagnetic"}, "notes_on_the_results": {"notes": ["All of one atom's couplings add up to: Ru +1.42 meV. In such a sum each counts as positive where it favours this order. In the model, parallel spins lie 1.7 meV per spin above this order, with the structure held.", "In the model this order is stable against every small turn, so no spiral, canting or other order lies lower.", "The remaining notes are on the crystal's structure and ground state.", "Without a U, the gap in r²SCAN of a compound with moments on an open d shell can be several times too narrow.", "The ground state leaves out spin–orbit coupling, which is strong on Ru, and can change or remove the moments, and with them the order and any gap."]}, "run_times": {"this_property": ["r²SCAN single point, 8 runs (22 atoms, spin-polarised): from 6 s (45 k-points) to 12 s (36 k-points) on 16 vCPUs (AMD EPYC), summing to 72 s.", "r²SCAN single point, 2 runs (22 atoms, 32 k-points, spin-polarised): 23 to 31 s each on 4 vCPUs (AMD EPYC).", "UppASD, classical Heisenberg Monte Carlo temperature scan with the model's ground state and spin waves (2 spins and 16 couplings per cell, supercells of some thousands of spins): 15 s on 16 vCPUs (Intel Xeon).", "Together these used 27 vCPU-minutes."]}}